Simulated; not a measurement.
{"subject": "A substitution in water: the Si–O bond of SiH(SiH₃)₂–OH, attacked in water by H₃O⁺ (hydrolysis), with 3 further water molecules", "context": "The cluster is a free molecule that stands for one site of silicon, with no lattice to hold it. The etchant is met in acid baths. Clusters and etchants are crossed systematically, so this needn't be a workable etch, and one step's rate isn't a film's etch rate.", "cluster_smiles": "[SiH3][SiH:1]([SiH3])[OH:2]", "etchant_smiles": "[OH3+:3]", "numbered_atoms": "1 is the centre, 2 leaves it, and 3 or an atom like it attacks. Protons on N, O, S and halogens are free to move, so the names are of the starting forms.", "total_charge": 1, "method": {"search": "A learned potential (OrbMol-v2), with a correction for the solvent that we fitted to DFT, searched at random for the complexes, intermediates and saddles, with protons passing directly or by way of the other molecules. It kept only paths on which the named etchant breaks the named bond, though a water may bind the centre too, and which leave the cluster's other bonds whole. So an attack by another of the molecules, on another bond or on a capping group may be faster. Most of that search ran on a quicker network that we taught to copy the potential, which then refined the lowest. All structures are closed shells, so no path by way of radicals, or of the solid's own electrons and holes, was searched.", "structures_and_vibrations": "B3LYP-D4 in PySCF, in a C-PCM continuum of water with SMD's radii (but at least 2 Å for metals), then converged the lowest candidates, followed each saddle downhill to both its ends by relaxations in short steps, and gave the vibrations, by differences of its forces. Its basis is def2-SVP on H to F, and def2-TZVP on heavier atoms without the main groups' f functions, with diffuse functions on N, chalcogens and halogens. Every structure, vibration and energy here is from DFT or beyond. ", "energies": "Final energies are single points by PySCF, in the def2-TZVPD basis with density fitting, in SMD's continuum of water at 25 °C, with SMD18's radii for Br and I and at least 2 Å for each metal. Elements past Kr have def2's scalar-relativistic core potentials, and there is no other relativity, no spin–orbit coupling and no counterpoise correction. The second continuum is C-PCM, with 1.2 times the van der Waals radii (1.32 Å for H, and at least 2.4 Å for metals) and no surface tensions. The values in a vacuum are on the same structures. There most ions with two or more negative charges don't bind their last electrons, which only the basis holds in. CCSD(T) is a composite estimate of its basis limit in a vacuum, with ωB97M-V's solvation energy added: Hartree–Fock in quadruple zeta, MP2's correlation extrapolated from triple and quadruple zeta (both by PySCF), and Psi4's DLPNO-CCSD(T) less its local MP2 in triple zeta, with its normal cut-offs, but for a tight one on pairs and looser ones on triples. The bases are jun-cc-pV(n+d)Z for H, B to F and Al to Cl, cc-pwCVnZ for the d block, and aug-cc-pwCVnZ less its highest diffuse shell for the heavier p block, with core potentials from Cu on. The d block's outer cores and the heavier p block's d shells are correlated, and other cores are frozen. On 14 small reactions of ours, the local approximation was 0.014 eV (0.6% of their mean size) from canonical CCSD(T) on average, and at most 0.04 eV (3%), and bound every complex a little too weakly.", "charges_and_bond_orders": "Charges, Wiberg's bond orders (both in intrinsic atomic orbitals) and frontier levels are ωB97M-V's in SMD. Atoms are numbered by their lines in that point's own structure, and angles are in degrees.", "free_energies": "A free energy adds to each method's energy the zero-point and thermal terms of a rigid rotor and harmonic oscillator, with Grimme's free-rotor entropy for soft modes, at 1 mol/L. Each state is the lowest arrangement that was found for it, with no symmetry number or entropy of conformers, so values are for one bond. Changes of conformer and of hydrogen bonds, the moves of protons away from an intermediate's centre or within the reactants' and products' complexes, and a metal's uptake of water are all taken to be fast.", "barriers_and_rates": "The barrier is the largest rise in free energy along the path, from the separate reactants, their complex, or any intermediate that is reached before that rise's top. B3LYP-D4, with estimated thermal terms, judges which minima off the path are so reached. But where such a minimum seemed deep enough to raise the barrier, and its way in lay within about 30 kJ/mol of that top, ωB97M-V at 25 °C settles it for all methods. Every method's barrier is along the path that is lowest by ωB97M-V, which needn't be its own lowest. Rates are Eyring's, with no tunnelling or recrossing. The continuum is that of pure water at 25 °C at every temperature, which is a rough stand-in for a hot or concentrated bath, and its own entropy is counted in the energy. Bringing molecules together costs a gas's entropy here, so a barrier from the separate reactants probably grows too fast with temperature, by roughly 15 kJ/mol in 100 K, and these rates give no reliable activation energy."}, "known_errors": "These calculations missed their check against measurements, in every method. On 31 measured rates of molecules in water, ωB97M-V's barriers are 13 kJ/mol (17%) off on average, which is over a hundredfold in rate. It orders 49 of 53 clearly different pairs of molecules' rates rightly, but its differences are about as far off as the measured ones are large. Against 19 etch rates of Si, Ge and their compounds, each taken as one site's barrier, it's 27 kJ/mol (30%) off, and orders only 16 of 21 clear pairs rightly, so it doesn't predict selectivities. Its 22 activation energies are 30 kJ/mol (51%) too low on average. No molecule tested an oxidation, fluoride's attack on Si, or any bond of Si or Ge but Si–O, and nothing tested HfO₂, ZrO₂, a low-k film or any III–V compound but AlN. For Si–O bonds, ωB97M-V's barriers are 13 kJ/mol (19%) too high on average for four methylsiloxanes with H₃O⁺ and OH⁻, but 30 (30%) too low against six etch rates of silica. H₃O⁺ has to stay beside the bond, and one of its own few waters attacks, so its barrier is probably higher than in a bath. Water's own path also runs in such a bath, so a barrier above water's doesn't mean that this etchant slows the step. In our own tests, three new searches in place of the one, with an earlier and less thorough way of following them up, moved 102 barriers by 4 kJ/mol (6%) on average, 13 of them by over 10, and by at most 26. Converging and vibrating the structures again in a triple-zeta basis on every atom moved 21 smaller cases' barriers by 1.2 kJ/mol (1.4%) on average, and by at most 4. The forces leave out the grid's response. Adding it, on a finer grid, moved 34 structures' free energies by 0.3 kJ/mol on average (0.4% of a typical barrier), and by at most 3.", "separate_reactants": {"about": "The zero of every level is the cluster alone at 1 mol/L, and the etchant together with its waters at 1 mol/L, each in the continuum.", "cluster": {"centre": "Si2", "centre's_charge": 0.7, "centre's_neighbours": [{"atoms": "Si2–O1", "group": "OH, which leaves", "length_ang": 1.676, "bond_order": 0.74, "charge": -0.91, "hydrogen_bonds_accepted": 0}, {"atoms": "Si2–Si3", "group": "SiH₃", "length_ang": 2.355, "bond_order": 0.96, "charge": 0.35, "angle_from_the_leaving_atom": 112}, {"atoms": "Si2–Si4", "group": "SiH₃", "length_ang": 2.355, "bond_order": 0.96, "charge": 0.35, "angle_from_the_leaving_atom": 112}, {"atoms": "Si2–H6", "group": "H", "length_ang": 1.486, "bond_order": 0.93, "charge": -0.14, "angle_from_the_leaving_atom": 104}], "highest_filled_eV": -9.28, "lowest_empty_eV": 0.769}, "etchant_with_its_waters": {"molecules": "H₃O⁺ + 3 H₂O", "highest_filled_eV": -12.24, "imaginary_modes_counted_as_real_per_cm": ["30i"]}}, "mechanism": "associative: the centre takes a new group, and the bond breaks afterwards", "lowest_path_found": [{"point": "the reactants' complex", "molecules": "Si₃H₈O + H₃O⁺ + 3 H₂O", "energy_without_thermal_terms_by_ωB97M-V_kJ_per_mol": -34.9, "centre": "Si2", "centre's_charge": 0.67, "centre's_neighbours": [{"atoms": "Si2–O4", "group": "OH, which leaves", "length_ang": 1.684, "bond_order": 0.72, "charge": -0.87, "hydrogen_bonds_accepted": 1}, {"atoms": "Si2–Si1", "group": "SiH₃", "length_ang": 2.354, "bond_order": 0.96, "charge": 0.36, "angle_from_the_leaving_atom": 110}, {"atoms": "Si2–Si3", "group": "SiH₃", "length_ang": 2.349, "bond_order": 0.98, "charge": 0.39, "angle_from_the_leaving_atom": 107}, {"atoms": "Si2–H12", "group": "H", "length_ang": 1.49, "bond_order": 0.91, "charge": -0.14, "angle_from_the_leaving_atom": 109}]}, {"point": "saddle 1", "what": "Between the two ends of its descents, Si2–O6 forms and H25 moves from O8 to O4.", "unstable_mode_per_cm": "400i", "that_mode_mostly_changes": ["O8–H25", "O4–H25"], "free_energy_at_25_C_kJ_per_mol": {"ωB97M-V": 53.6, "PBE0-D3(BJ)": 56.0, "r²SCAN-D4": 55.6, "LC-ωPBE-D3(BJ)": 54.6, "CCSD(T)": 61.7, "ωB97M-V in C-PCM": 50.1}, "energy_without_thermal_terms_by_ωB97M-V_kJ_per_mol": -4.8, "centre": "Si2", "centre's_charge": 0.6, "centre's_neighbours": [{"atoms": "Si2–O4", "group": "OH₂, which leaves", "length_ang": 1.807, "bond_order": 0.52, "charge": -0.75, "hydrogen_bonds_accepted": 0}, {"atoms": "Si2–Si1", "group": "SiH₃", "length_ang": 2.349, "bond_order": 0.98, "charge": 0.38, "angle_from_the_leaving_atom": 102}, {"atoms": "Si2–Si3", "group": "SiH₃", "length_ang": 2.342, "bond_order": 0.98, "charge": 0.41, "angle_from_the_leaving_atom": 103}, {"atoms": "Si2–O6", "group": "OH₂", "length_ang": 2.386, "bond_order": 0.18, "charge": -0.74, "hydrogen_bonds_accepted": 0, "angle_from_the_leaving_atom": 168}, {"atoms": "Si2–H12", "group": "H", "length_ang": 1.472, "bond_order": 0.94, "charge": -0.12, "angle_from_the_leaving_atom": 93}], "other_changing_bonds": [{"atoms": "O4–H25", "length_ang": 1.159, "bond_order": 0.47}, {"atoms": "O8–H25", "length_ang": 1.264, "bond_order": 0.37}], "other_imaginary_modes_counted_as_real_per_cm": ["15i"]}, {"point": "intermediate 1", "what": "an adduct", "molecules": "Si₃H₁₁O₂⁺ + 3 H₂O", "free_energy_at_25_C_kJ_per_mol": {"ωB97M-V": 43.5, "PBE0-D3(BJ)": 47.9, "r²SCAN-D4": 51.7, "LC-ωPBE-D3(BJ)": 43.6, "CCSD(T)": 49.6, "ωB97M-V in C-PCM": 42.7}, "energy_without_thermal_terms_by_ωB97M-V_kJ_per_mol": -13.1, "centre": "Si2", "centre's_charge": 0.6, "centre's_neighbours": [{"atoms": "Si2–O4", "group": "OH₂, which leaves", "length_ang": 2.213, "bond_order": 0.25, "charge": -0.73, "hydrogen_bonds_accepted": 0}, {"atoms": "Si2–Si1", "group": "SiH₃", "length_ang": 2.347, "bond_order": 0.98, "charge": 0.39, "angle_from_the_leaving_atom": 84}, {"atoms": "Si2–Si3", "group": "SiH₃", "length_ang": 2.347, "bond_order": 0.98, "charge": 0.4, "angle_from_the_leaving_atom": 86}, {"atoms": "Si2–O6", "group": "OH₂", "length_ang": 1.853, "bond_order": 0.47, "charge": -0.72, "hydrogen_bonds_accepted": 0, "angle_from_the_leaving_atom": 174}, {"atoms": "Si2–H12", "group": "H", "length_ang": 1.475, "bond_order": 0.94, "charge": -0.12, "angle_from_the_leaving_atom": 81}]}, {"point": "saddle 2", "what": "Between the two ends of its descents, Si2–O4 breaks and H23 moves from O8 to O7.", "unstable_mode_per_cm": "370i", "that_mode_mostly_changes": ["O7–H23", "O8–H23"], "free_energy_at_25_C_kJ_per_mol": {"ωB97M-V": 53.2, "PBE0-D3(BJ)": 55.5, "r²SCAN-D4": 55.1, "LC-ωPBE-D3(BJ)": 53.9, "CCSD(T)": 62.0, "ωB97M-V in C-PCM": 49.8}, "energy_without_thermal_terms_by_ωB97M-V_kJ_per_mol": -6.0, "centre": "Si2", "centre's_charge": 0.6, "centre's_neighbours": [{"atoms": "Si2–O4", "group": "OH₂, which leaves", "length_ang": 2.383, "bond_order": 0.18, "charge": -0.74, "hydrogen_bonds_accepted": 0}, {"atoms": "Si2–Si1", "group": "SiH₃", "length_ang": 2.349, "bond_order": 0.98, "charge": 0.38, "angle_from_the_leaving_atom": 83}, {"atoms": "Si2–Si3", "group": "SiH₃", "length_ang": 2.343, "bond_order": 0.98, "charge": 0.41, "angle_from_the_leaving_atom": 84}, {"atoms": "Si2–O8", "group": "OH₂", "length_ang": 1.809, "bond_order": 0.52, "charge": -0.75, "hydrogen_bonds_accepted": 0, "angle_from_the_leaving_atom": 168}, {"atoms": "Si2–H12", "group": "H", "length_ang": 1.472, "bond_order": 0.94, "charge": -0.12, "angle_from_the_leaving_atom": 75}], "other_changing_bonds": [{"atoms": "O7–H23", "length_ang": 1.269, "bond_order": 0.36}, {"atoms": "O8–H23", "length_ang": 1.154, "bond_order": 0.47}]}, {"point": "the products' complex", "molecules": "Si₃H₈O + H₃O⁺ + 3 H₂O", "energy_without_thermal_terms_by_ωB97M-V_kJ_per_mol": -34.9, "centre": "Si2", "centre's_charge": 0.67, "centre's_neighbours": [{"atoms": "Si2–O4", "group": "OH₂, which leaves", "length_ang": 5.049, "bond_order": 0, "charge": -0.74, "hydrogen_bonds_accepted": 1}, {"atoms": "Si2–Si1", "group": "SiH₃", "length_ang": 2.348, "bond_order": 0.98, "charge": 0.39}, {"atoms": "Si2–Si3", "group": "SiH₃", "length_ang": 2.354, "bond_order": 0.96, "charge": 0.36}, {"atoms": "Si2–O8", "group": "OH", "length_ang": 1.684, "bond_order": 0.72, "charge": -0.87, "hydrogen_bonds_accepted": 1}, {"atoms": "Si2–H12", "group": "H", "length_ang": 1.49, "bond_order": 0.92, "charge": -0.14}]}], "barrier": {"range_over_the_methods_kJ_per_mol": 11.9, "that_range_as_percent_of_ωB97M-V's_barrier": 22, "by_ωB97M-V_it_runs": "from the separate reactants to saddle 1", "its_parts_by_ωB97M-V_kJ_per_mol": {"energy_in_a_vacuum": -43.7, "the_continuum": 38.9, "zero_point_energy": 4.5, "thermal_enthalpy": -2.1}, "the_same_rise_by_the_structures'_B3LYP-D4_kJ_per_mol": 58.2}, "rates": [{"celsius": 25, "barrier_by_ωB97M-V_kJ_per_mol": 53.6, "log10_of_the_rate_per_second_with_1_mol_per_L_of_etchant": {"ωB97M-V": 3.4, "PBE0-D3(BJ)": 3.0, "r²SCAN-D4": 3.1, "LC-ωPBE-D3(BJ)": 3.2, "CCSD(T)": 1.9, "ωB97M-V in C-PCM": 4.0}, "log10_of_the_dilute_rate_constant_from_the_separate_reactants_by_ωB97M-V_L_per_mol_s": 3.4}, {"celsius": 80, "barrier_by_ωB97M-V_kJ_per_mol": 63.8, "log10_of_the_rate_per_second_with_1_mol_per_L_of_etchant": {"ωB97M-V": 3.4, "PBE0-D3(BJ)": 3.1, "r²SCAN-D4": 3.1, "LC-ωPBE-D3(BJ)": 3.3, "CCSD(T)": 2.2, "ωB97M-V in C-PCM": 3.9}}, {"celsius": 160, "barrier_by_ωB97M-V_kJ_per_mol": 78.5, "log10_of_the_rate_per_second_with_1_mol_per_L_of_etchant": {"ωB97M-V": 3.5, "PBE0-D3(BJ)": 3.2, "r²SCAN-D4": 3.3, "LC-ωPBE-D3(BJ)": 3.4, "CCSD(T)": 2.5, "ωB97M-V in C-PCM": 3.9}}], "starts_in_the_search": 10746, "series": ["Si–OH, with H or SiH₃ on the centre, in which what changes is the number of SiH₃ groups on the centre", "SiH(SiH₃)₂–OH with each etchant"], "structures_ang": {"the separate cluster": ["O -0.884 -1.201 -1.616", "Si -0.354 0.138 -0.758", "Si -1.498 0.364 1.288", "Si 1.972 0.069 -0.392", "H -0.777 -2.074 -1.207", "H -0.682 1.289 -1.640", "H -1.045 1.600 1.982", "H -2.969 0.446 1.080", "H -1.213 -0.800 2.169", "H 2.719 -0.046 -1.674", "H 2.406 1.311 0.303", "H 2.326 -1.096 0.463"], "the reactants' complex": ["Si 0.799 -2.401 -0.238", "Si -1.316 -1.389 -0.026", "Si -2.309 -0.929 -2.104", "O -1.160 0.084 0.777", "O 1.254 1.299 -2.368", "O 1.740 2.257 1.680", "O 0.070 2.136 -0.239", "O 0.419 0.184 2.966", "H 1.686 -1.566 -1.092", "H 0.670 -3.747 -0.858", "H 1.439 -2.547 1.097", "H -2.208 -2.282 0.766", "H -2.566 -2.211 -2.810", "H -1.407 -0.095 -2.941", "H -3.597 -0.207 -1.927", "H -0.656 0.076 1.635", "H 0.584 1.066 -3.032", "H 1.350 1.562 2.263", "H 1.708 0.462 -2.174", "H 1.724 3.076 2.199", "H 0.779 2.271 0.502", "H -0.492 1.359 0.093", "H 0.548 1.813 -1.086", "H -0.001 0.353 3.825", "H 0.942 -0.624 3.093"], "saddle 1": ["Si -1.714 0.326 1.191", "Si -0.508 -0.792 -0.486", "Si -1.755 -1.837 -2.170", "O 0.205 -2.189 0.412", "O 0.999 2.634 -0.440", "O -0.964 1.188 -1.737", "O 2.092 1.102 1.688", "O 2.125 -1.533 1.731", "H -1.054 1.601 1.572", "H -1.832 -0.529 2.402", "H -3.080 0.634 0.694", "H 0.815 -0.266 -0.859", "H -3.009 -1.080 -2.411", "H -0.975 -1.895 -3.433", "H -2.103 -3.225 -1.762", "H -0.374 -2.812 0.885", "H 0.670 3.449 -0.026", "H 1.700 2.933 -1.042", "H 1.740 1.602 0.916", "H -0.324 1.840 -1.360", "H -1.828 1.629 -1.751", "H 2.934 1.529 1.910", "H 2.167 -0.525 1.696", "H 2.944 -1.859 1.321", "H 1.131 -1.927 1.058"], "intermediate 1": ["Si -0.868 -1.496 0.866", "Si 0.345 0.471 0.459", "Si -0.182 1.810 -1.396", "O -1.366 1.441 1.472", "O 1.694 -1.578 -2.457", "O 1.895 -0.272 -0.233", "O 3.418 -1.582 1.396", "O -3.769 1.523 0.306", "H -0.822 -1.838 2.313", "H -0.293 -2.630 0.096", "H -2.289 -1.323 0.468", "H 1.067 1.085 1.589", "H -0.073 3.246 -1.024", "H -1.580 1.542 -1.822", "H 0.727 1.541 -2.541", "H -1.188 2.328 1.823", "H 0.940 -2.190 -2.427", "H -2.273 1.478 1.051", "H 1.492 -0.970 -3.186", "H 1.832 -0.794 -1.105", "H 2.499 -0.784 0.409", "H 3.889 -0.994 2.009", "H 2.905 -2.178 1.967", "H -4.348 0.805 0.608", "H -3.654 1.362 -0.644"], "saddle 2": ["Si -1.407 1.447 0.369", "Si -0.468 -0.300 -0.888", "Si -1.924 -1.532 -2.250", "O -1.369 -1.661 0.848", "O 2.362 0.977 1.492", "O 0.636 -0.991 2.615", "O 2.613 1.384 -1.103", "O 0.545 0.597 -2.088", "H -2.867 1.218 0.526", "H -1.204 2.748 -0.325", "H -0.796 1.530 1.720", "H 0.694 -1.014 -0.334", "H -2.025 -0.907 -3.595", "H -3.274 -1.570 -1.634", "H -1.427 -2.924 -2.408", "H -0.742 -1.509 1.598", "H 2.091 1.794 1.939", "H 1.748 0.286 1.832", "H 2.537 1.214 -0.111", "H 1.171 -1.754 2.889", "H 0.313 -0.609 3.448", "H 3.369 0.862 -1.418", "H 1.547 0.989 -1.669", "H 0.137 1.268 -2.662", "H -2.262 -1.545 1.209"], "the products' complex": ["Si 1.616 1.251 2.544", "Si -0.514 0.797 1.663", "Si -1.050 -1.492 1.760", "O -0.562 -0.474 -3.223", "O 2.553 -1.457 -0.580", "O 1.242 0.462 -1.687", "O -2.526 0.543 -1.548", "O -0.493 1.303 0.057", "H 1.951 2.693 2.408", "H 1.630 0.886 3.985", "H 2.651 0.452 1.838", "H -1.542 1.577 2.407", "H -2.348 -1.753 1.081", "H -1.149 -1.945 3.173", "H 0.002 -2.292 1.077", "H -0.596 -0.074 -4.107", "H 3.100 -1.095 0.137", "H -1.358 -0.137 -2.746", "H 1.932 -2.059 -0.136", "H 0.644 0.851 -0.964", "H 1.765 -0.307 -1.257", "H -3.106 -0.119 -1.136", "H -3.123 1.233 -1.880", "H -1.297 1.094 -0.492", "H 0.579 0.062 -2.374"]}, "run_times": ["search by a learned potential (OrbMol-v2) plus a model of solvation (25 atoms): 635 s on 32 vCPUs (AMD EPYC).", "convergence of saddles, with the descents to their ends, by B3LYP-D4 in C-PCM water, in PySCF, 2 runs (25 atoms): 417 to 433 s each on 8 vCPUs (AMD EPYC).", "relaxation of the lowest candidates by B3LYP-D4 in C-PCM water, in PySCF, 4 runs (25 atoms): 300 to 411 s each on 8 vCPUs (AMD EPYC).", "vibrations by B3LYP-D4 in C-PCM water, in PySCF, 5 runs (25 atoms): 403 to 776 s each on 16 vCPUs (AMD EPYC).", "def2-TZVPD single points in PySCF, in four functionals in SMD water, and in ωB97M-V also in C-PCM and a vacuum, 9 runs (3 to 25 atoms): 18 to 838 s each on 4 vCPUs (AMD EPYC, Intel Xeon).", "search by a learned potential (OrbMol-v2) plus a model of solvation, 2 runs (12 to 13 atoms): 17 to 310 s each on 16 vCPUs (AMD EPYC).", "relaxation of the lowest candidates by B3LYP-D4 in C-PCM water, in PySCF, 3 runs (3 to 13 atoms): 17 to 125 s each on 4 vCPUs (AMD EPYC).", "vibrations by B3LYP-D4 in C-PCM water, in PySCF, 3 runs (3 to 13 atoms): 7 to 205 s each on 4 vCPUs (AMD EPYC, Intel Xeon).", "search by a learned potential (OrbMol-v2) plus a model of solvation (3 atoms): 10 s on 4 vCPUs (AMD EPYC)."]}